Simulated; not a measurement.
{"material": "Cm AlGa₃N₄(010) [wurtzite (11-20)] on F-43m AlAs(110)", "family": "junctions of semiconductors and insulators", "design": {"substrate": "AlAs", "film": "AlGa3N4", "fit": 1}, "method": "One abrupt interface between two stoichiometric slabs in vacuum, at 0 K, with the film strained to the substrate. Indices are on the axes of each space group's standard setting. Each crystal was relaxed beforehand in r²SCAN+rVV10 in VASP. The learned potential PET-MAD ranked its faces and endings, and with D3 chose the arrangement, and but for magnetic metals and some other magnets set the film's thinning and inner displacements and each slab's far face, which DFT holds as they are. r²SCAN+rVV10 in our DFT code (PAW, 480 eV, dipole correction) relaxed up to 6 Å on each side of the interface, and the same atoms of each slab alone, for up to three pairs of endings. The values are those of the pair with the highest work of separation less the cost of its two cuts, which is the potential's less what the bare slabs gain in DFT. Band edges are those of the unstrained bulk crystals in HSE06, plus any spin–orbit shift from r²SCAN in VASP, lined up by the atoms' potentials in each slab's middle, and followed to the interface along any field there.", "check_against_measurements": {"summary": "The valence offsets were compared with published measurements on 103 pairs, whatever face was measured, and the conduction offsets on 40, many of them derived from measured gaps. They were 0.91 and 0.93 eV off (root mean square). Half of the valence offsets were within 0.38 eV, but 19 missed by over 1 eV, and the worst by 3.9 eV. Sorted afterwards, those with a face that is said to be made neutral by a partly filled plane, or with a warning of a field, did no better than predicting no change, and those with a gap of over 6 eV were about 1.2 eV off. The work and the dipole are unchecked. About a fifth of the library was added after this comparison: most of its magnets, ordered alloys and semimetals, every crystal of over 24 atoms, and those with Pr, Nd or a noble gas.", "properties": {"valence offset": {"bar": "missed, with a mean error in a change of 0.92 eV, against a bar of 0.35 and 1.76 for predicting no change", "least_change_taken_as_resolved": "0.95 eV"}, "conduction offset": {"bar": "missed, with a mean error in a change of 0.70 eV, against a bar of 0.35 and 1.42 for predicting no change", "least_change_taken_as_resolved": "0.95 eV"}}}, "known_limit": "Our DFT code often warns that a k-mesh, which is shifted off Γ, lacks the crystal's symmetry. For 107 bulk crystals with that warning, the HSE06 gaps were within 0.1 eV of VASP's. Its effect on the slabs is untested.", "warnings": ["AlGa₃N₄ is a small ordered cell, which stands for a crystal whose mixed atoms are usually disordered. Its gap and band edges may differ from a random one's by a few tenths of an eV.", "Nothing tests how far the two crystals would react in time, or whether this interface could be grown. Other faces, endings or oxygen contents can give very different values."], "substrate": {"formula": "AlAs", "space_group": "F-43m", "lattice_lengths_A": [5.667, 5.667, 5.667], "face": "(110)", "cells_in_the_ending": 1, "outer_planes_before_relaxing": "AlAs, AlAs at 2.0 Å", "on_the_relaxed_bare_face": "each element's outermost atom lies at a depth of 0.0 Å for As and 0.7 Å for Al", "hse06_gap_eV": 1.98, "r2scan_rvv10_gap_without_spin_orbit_coupling_eV": 1.76, "spin_orbit_coupling_included": true, "bare_ionisation_energy_eV": 5.74, "bare_electron_affinity_eV": 3.76}, "film": {"formula": "AlGa3N4", "space_group": "Cm", "lattice_lengths_A": [11.642, 3.161, 5.475], "face": "(010)", "cells_in_the_ending": 1, "outer_planes_before_relaxing": "AlGa₃N₄, AlGa₃N₄ at 1.6 Å", "on_the_relaxed_bare_face": "each element's outermost atom lies at a depth of 0.0 Å for N, 0.2 Å for Ga and 0.3 Å for Al", "note": "The lattice lengths are the unstrained crystal's, and the bare levels the strained film's.", "hse06_gap_eV": 3.73, "r2scan_rvv10_gap_without_spin_orbit_coupling_eV": 2.87, "spin_orbit_coupling_included": true, "bare_ionisation_energy_eV": 6.7, "bare_electron_affinity_eV": 2.96}, "fit": "2 cells of AlGa₃N₄(010) on 5 of AlAs(110), with [001] along [001], in 113.6 Å² and 282 atoms; the film is strained by +3.5% and −2.5% in the plane and −0.4% along its normal", "values": {"valence_offset_eV": -1.16, "conduction_offset_eV": 0.59, "work_of_separation_J_per_m2": 1.35, "shortest_distance_across_A": 1.86, "interface_dipole_eV": -0.21, "alignment": "straddling (type I), with the lower conduction edge in AlAs and the higher valence edge in AlAs"}, "standard_errors": {}, "definitions": {"valence_offset_eV": "The film's valence edge less the substrate's.", "conduction_offset_eV": "The film's conduction edge less the substrate's.", "work_of_separation_J_per_m2": "The energy to part the interface into two relaxed slabs, with the film still strained.", "shortest_distance_across_A": "The shortest distance between an atom of the substrate and one of the film.", "interface_dipole_eV": "How far joining raises the film's levels against the substrate's, from where a common vacuum level puts them."}, "search": ["the learned potential PET-MAD, with D3's dispersion, relaxed 32 placings, and has a work of separation of 1.35 J/m² for this one", "AlAs ends, before relaxing and in one cell of its face, in AlAs, AlAs at 2.0 Å", "AlGa₃N₄ ends, before relaxing and in one cell of its face, in AlGa₃N₄, AlGa₃N₄ at 1.6 Å", "AlGa₃N₄'s indices are on its ordered cell's axes, and its (010) is the (11-20) face of its parent wurtzite"], "other_endings": [], "bonding": "shortest distance across 1.86 Å (N–Al, the film's atom first); contacts within 1.17 times their covalent radii and 0.7 Å of both atoms' shortest: N–Al 3.5 per nm² at 1.86–1.92 Å, N–As 0.9 per nm² at 1.95 Å, Ga–Al 0.9 per nm² at 2.39 Å, Ga–As 3.5 per nm² at 2.42–2.55 Å", "structure": {"cell_A": [[0.0, 5.667, 0.0], [-20.037, 0.0, 0.0], [0.0, 0.0, 50.4]], "symbols": "Al As Al As Al As Al As Al As Al As Al As Al As Al As Al As Al As Al As Al As Al As Al As Al As Al As Al As Al As Al As Al As Al As Al As Al As Al As Al As Al As Al As Al As Al As Al As Al As Al As Al As Al As Al As Al As Al As Al As Al As Al As Al As Al As Al As Al As Ga Ga Ga Al N N N N Ga Ga Ga Al N N N N Ga Ga Ga Al N N N N Ga Ga Ga Al N N N N Ga Ga Ga Al N N N N Ga Ga Ga Al N N N N Ga Ga Ga Al N N N N Ga Ga Ga Al N N N N Ga Ga Ga Al N N N N Ga Ga Ga Al N N N N Ga Ga Ga Al N N N N Ga Ga Ga Al N N N N Ga Ga Ga Al N N N N Ga Ga Ga Al N N N N Ga Ga Ga Al N N N N Ga Ga Ga Al N N N N Ga Ga Ga Al N N N N Ga Ga Ga Al N N N N Ga Ga Ga Al N N N N Ga Ga Ga Al N N N N Ga Ga Ga Al N N N N Ga Ga Ga Al N N N N Ga Ga Ga Al N N N N Ga Ga Ga Al N N N N", "substrate_atoms": 90, "positions_from_the_learned_potential_A": [[-16.03, 5.24, 8.19], [-14.03, 4.08, 7.51], [-14.02, 2.85, 9.63], [-16.03, 1.43, 9.75], [-16.03, 5.65, 11.75], [-14.02, 4.22, 11.71], [-14.03, 2.83, 13.73], [-16.03, 1.42, 13.73], [-16.03, 0.0, 15.74], [-14.03, 4.25, 15.74], [-14.03, 2.83, 17.74], [-16.03, 1.42, 17.74], [-16.03, 0.06, 19.79], [-14.08, 4.23, 19.81], [-13.98, 2.83, 21.83], [-16.0, 1.44, 21.91], [-15.79, 0.17, 24.02], [-13.79, 4.14, 24.02], [-12.03, 5.24, 8.19], [-10.02, 4.08, 7.51], [-10.02, 2.85, 9.63], [-12.02, 1.43, 9.75], [-12.02, 5.65, 11.75], [-10.02, 4.22, 11.71], [-10.02, 2.83, 13.73], [-12.02, 1.42, 13.73], [-12.02, 0.0, 15.74], [-10.02, 4.25, 15.74], [-10.02, 2.83, 17.74], [-12.02, 1.42, 17.74], [-12.07, 5.6, 19.69], [-10.04, 4.25, 19.68], [-10.05, 2.66, 21.5], [-12.08, 1.35, 21.67], [-11.57, 0.17, 23.7], [-10.12, 4.0, 23.46], [-8.02, 5.24, 8.19], [-6.01, 4.08, 7.51], [-6.01, 2.85, 9.63], [-8.02, 1.43, 9.75], [-8.01, 5.65, 11.75], [-6.01, 4.22, 11.71], [-6.01, 2.83, 13.73], [-8.01, 1.42, 13.73], [-8.01, 0.0, 15.74], [-6.01, 4.25, 15.74], [-6.01, 2.83, 17.74], [-8.01, 1.42, 17.74], [-8.02, 5.61, 19.65], [-5.99, 4.26, 19.68], [-6.04, 2.68, 21.51], [-8.05, 1.29, 21.63], [-8.12, 5.35, 23.51], [-6.1, 4.04, 23.44], [-4.01, 5.24, 8.19], [-2.01, 4.08, 7.51], [-2.0, 2.85, 9.63], [-4.01, 1.43, 9.75], [-4.01, 5.65, 11.75], [-2.0, 4.22, 11.71], [-2.0, 2.83, 13.73], [-4.01, 1.42, 13.73], [-4.01, 0.0, 15.74], [-2.0, 4.25, 15.74], [-2.0, 2.83, 17.74], [-4.01, 1.42, 17.74], [-3.98, 0.01, 19.75], [-1.97, 4.28, 19.74], [-2.05, 3.01, 21.81], [-3.98, 1.44, 21.77], [-4.62, 0.16, 23.78], [-2.13, 4.58, 23.69], [-0.0, 5.24, 8.19], [-18.04, 4.08, 7.51], [-18.03, 2.85, 9.63], [-0.0, 1.43, 9.75], [-20.04, 5.65, 11.75], [-18.03, 4.22, 11.71], [-18.03, 2.83, 13.73], [0.0, 1.42, 13.73], [0.0, 0.0, 15.74], [-18.03, 4.25, 15.74], [-18.03, 2.83, 17.74], [-20.04, 1.42, 17.74], [-20.03, 0.09, 19.8], [-18.02, 4.31, 19.79], [-17.97, 2.99, 21.85], [-19.99, 1.63, 21.8], [-0.25, 0.31, 23.81], [-18.03, 4.49, 23.95], [-11.11, 5.66, 42.63], [-13.63, 4.17, 42.62], [-16.12, 0.02, 42.63], [-8.6, 4.18, 42.61], [-12.92, 0.21, 42.78], [-15.43, 3.97, 42.89], [-7.91, 0.16, 42.82], [-10.36, 4.0, 42.85], [-6.01, 3.02, 41.34], [-8.5, 1.18, 41.32], [-11.01, 3.02, 41.34], [-13.51, 1.17, 41.3], [-7.95, 3.06, 41.27], [-10.43, 1.18, 41.29], [-12.94, 2.98, 41.29], [-15.39, 1.18, 41.29], [-11.02, 0.2, 39.69], [-13.51, 4.0, 39.68], [-16.02, 0.21, 39.68], [-8.51, 4.0, 39.68], [-12.97, 0.24, 39.7], [-15.45, 4.0, 39.72], [-7.94, 0.17, 39.71], [-10.4, 4.01, 39.72], [-6.01, 3.04, 38.13], [-8.5, 1.16, 38.14], [-11.01, 3.05, 38.13], [-13.51, 1.16, 38.14], [-7.96, 3.06, 38.14], [-10.44, 1.18, 38.13], [-12.95, 2.99, 38.14], [-15.4, 1.19, 38.13], [-11.02, 0.21, 36.56], [-13.51, 4.0, 36.56], [-16.02, 0.22, 36.56], [-8.5, 3.99, 36.56], [-12.97, 0.23, 36.56], [-15.45, 4.02, 36.56], [-7.94, 0.16, 36.56], [-10.39, 4.02, 36.56], [-6.01, 3.04, 34.99], [-8.5, 1.16, 34.99], [-11.01, 3.05, 34.99], [-13.51, 1.16, 34.99], [-7.96, 3.06, 34.99], [-10.44, 1.18, 34.99], [-12.95, 2.99, 34.99], [-15.4, 1.19, 34.99], [-11.02, 0.21, 33.41], [-13.51, 4.0, 33.41], [-16.02, 0.22, 33.41], [-8.5, 3.99, 33.41], [-12.97, 0.23, 33.41], [-15.45, 4.02, 33.41], [-7.94, 0.16, 33.41], [-10.39, 4.02, 33.41], [-6.01, 3.04, 31.84], [-8.5, 1.16, 31.84], [-11.01, 3.05, 31.84], [-13.51, 1.16, 31.84], [-7.96, 3.06, 31.84], [-10.44, 1.18, 31.84], [-12.95, 2.99, 31.84], [-15.4, 1.19, 31.84], [-11.01, 0.2, 30.26], [-13.51, 4.02, 30.3], [-16.02, 0.23, 30.28], [-8.51, 3.98, 30.29], [-12.96, 0.24, 30.29], [-15.44, 4.04, 30.26], [-7.95, 0.14, 30.27], [-10.41, 4.0, 30.24], [-6.05, 2.98, 28.69], [-8.5, 1.12, 28.68], [-11.0, 3.01, 28.68], [-13.54, 1.19, 28.79], [-7.99, 3.01, 28.77], [-10.45, 1.13, 28.6], [-12.95, 3.0, 28.71], [-15.42, 1.23, 28.71], [-11.09, 0.12, 27.08], [-13.53, 4.08, 27.23], [-15.92, 0.28, 27.12], [-8.52, 3.87, 27.16], [-13.05, 0.25, 27.27], [-15.45, 4.06, 27.12], [-7.95, 0.01, 27.17], [-10.44, 3.94, 27.05], [-6.07, 2.88, 25.54], [-8.27, 1.0, 25.5], [-11.01, 3.0, 25.45], [-13.3, 1.32, 25.76], [-7.93, 2.75, 25.87], [-11.39, 1.06, 25.31], [-13.03, 3.21, 25.54], [-15.24, 1.23, 25.48], [-1.1, 5.66, 42.63], [-3.61, 4.17, 42.62], [-6.1, 0.02, 42.63], [-18.62, 4.18, 42.61], [-2.91, 0.21, 42.78], [-5.41, 3.97, 42.89], [-17.92, 0.16, 42.82], [-0.34, 4.0, 42.85], [-16.03, 3.02, 41.34], [-18.52, 1.18, 41.32], [-0.99, 3.02, 41.34], [-3.49, 1.17, 41.3], [-17.97, 3.06, 41.27], [-0.41, 1.18, 41.29], [-2.93, 2.98, 41.29], [-5.37, 1.18, 41.29], [-1.0, 0.2, 39.69], [-3.5, 4.0, 39.68], [-6.0, 0.21, 39.68], [-18.53, 4.0, 39.68], [-2.95, 0.24, 39.7], [-5.43, 4.0, 39.72], [-17.96, 0.17, 39.71], [-0.38, 4.01, 39.72], [-16.03, 3.04, 38.13], [-18.52, 1.16, 38.14], [-0.99, 3.05, 38.13], [-3.49, 1.16, 38.14], [-17.98, 3.06, 38.14], [-0.42, 1.18, 38.13], [-2.93, 2.99, 38.14], [-5.38, 1.19, 38.13], [-1.0, 0.21, 36.56], [-3.5, 4.0, 36.56], [-6.0, 0.22, 36.56], [-18.52, 3.99, 36.56], [-2.95, 0.23, 36.56], [-5.43, 4.02, 36.56], [-17.96, 0.16, 36.56], [-0.37, 4.02, 36.56], [-16.03, 3.04, 34.99], [-18.52, 1.16, 34.99], [-0.99, 3.05, 34.99], [-3.49, 1.16, 34.99], [-17.98, 3.06, 34.99], [-0.42, 1.18, 34.99], [-2.93, 2.99, 34.99], [-5.38, 1.19, 34.99], [-1.0, 0.21, 33.41], [-3.5, 4.0, 33.41], [-6.0, 0.22, 33.41], [-18.52, 3.99, 33.41], [-2.95, 0.23, 33.41], [-5.43, 4.02, 33.41], [-17.96, 0.16, 33.41], [-0.37, 4.02, 33.41], [-16.03, 3.04, 31.84], [-18.52, 1.16, 31.84], [-0.99, 3.05, 31.84], [-3.49, 1.16, 31.84], [-17.98, 3.06, 31.84], [-0.42, 1.18, 31.84], [-2.93, 2.99, 31.84], [-5.38, 1.19, 31.84], [-0.99, 0.21, 30.26], [-3.5, 3.99, 30.3], [-6.01, 0.19, 30.27], [-18.52, 4.01, 30.28], [-2.93, 0.21, 30.31], [-5.43, 3.99, 30.24], [-17.95, 0.18, 30.25], [-0.36, 4.03, 30.24], [-16.04, 3.08, 28.71], [-18.51, 1.23, 28.73], [-0.98, 3.07, 28.66], [-3.48, 1.13, 28.79], [-17.98, 3.13, 28.65], [-0.39, 1.19, 28.64], [-2.91, 2.95, 28.79], [-5.37, 1.12, 28.63], [-0.97, 0.22, 27.07], [-3.52, 3.91, 27.21], [-6.01, 0.07, 27.09], [-18.47, 4.12, 27.11], [-2.88, 0.09, 27.27], [-5.43, 3.9, 27.09], [-17.87, 0.28, 27.07], [-0.3, 4.05, 27.01], [-15.83, 3.09, 25.52], [-18.52, 1.45, 25.74], [-1.15, 3.12, 25.48], [-3.55, 1.19, 26.01], [-17.79, 3.22, 25.5], [-0.31, 1.28, 25.42], [-2.9, 2.78, 25.88], [-5.25, 0.98, 25.41]], "relaxed_positions_A": [[-16.03, 5.24, 8.19], [-14.03, 4.08, 7.51], [-14.02, 2.85, 9.63], [-16.03, 1.43, 9.75], [-16.03, 5.65, 11.75], [-14.02, 4.22, 11.71], [-14.03, 2.83, 13.73], [-16.03, 1.42, 13.73], [-16.03, 0.0, 15.74], [-14.03, 4.25, 15.74], [-14.03, 2.83, 17.74], [-16.03, 1.42, 17.74], [-16.07, 0.08, 19.81], [-14.1, 4.26, 19.71], [-14.07, 2.88, 21.71], [-16.13, 1.56, 21.82], [-15.82, 0.31, 23.91], [-14.09, 4.41, 23.59], [-12.03, 5.24, 8.19], [-10.02, 4.08, 7.51], [-10.02, 2.85, 9.63], [-12.02, 1.43, 9.75], [-12.02, 5.65, 11.75], [-10.02, 4.22, 11.71], [-10.02, 2.83, 13.73], [-12.02, 1.42, 13.73], [-12.02, 0.0, 15.74], [-10.02, 4.25, 15.74], [-10.02, 2.83, 17.74], [-12.02, 1.42, 17.74], [-12.08, 5.62, 19.71], [-10.07, 4.21, 19.71], [-10.11, 2.62, 21.56], [-12.16, 1.33, 21.72], [-11.73, -0.02, 23.75], [-10.16, 3.88, 23.57], [-8.02, 5.24, 8.19], [-6.01, 4.08, 7.51], [-6.01, 2.85, 9.63], [-8.02, 1.43, 9.75], [-8.01, 5.65, 11.75], [-6.01, 4.22, 11.71], [-6.01, 2.83, 13.73], [-8.01, 1.42, 13.73], [-8.01, 0.0, 15.74], [-6.01, 4.25, 15.74], [-6.01, 2.83, 17.74], [-8.01, 1.42, 17.74], [-8.05, 5.59, 19.67], [-6.02, 4.24, 19.69], [-6.09, 2.66, 21.55], [-8.09, 1.24, 21.68], [-8.19, 5.28, 23.58], [-6.1, 4.02, 23.49], [-4.01, 5.24, 8.19], [-2.01, 4.08, 7.51], [-2.0, 2.85, 9.63], [-4.01, 1.43, 9.75], [-4.01, 5.65, 11.75], [-2.0, 4.22, 11.71], [-2.0, 2.83, 13.73], [-4.01, 1.42, 13.73], [-4.01, 0.0, 15.74], [-2.0, 4.25, 15.74], [-2.0, 2.83, 17.74], [-4.01, 1.42, 17.74], [-4.0, 0.0, 19.77], [-1.99, 4.28, 19.75], [-2.07, 3.0, 21.85], [-4.0, 1.43, 21.79], [-4.61, 0.13, 23.81], [-2.1, 4.6, 23.74], [-0.0, 5.24, 8.19], [-18.04, 4.08, 7.51], [-18.03, 2.85, 9.63], [-0.0, 1.43, 9.75], [-20.04, 5.65, 11.75], [-18.03, 4.22, 11.71], [-18.03, 2.83, 13.73], [0.0, 1.42, 13.73], [0.0, 0.0, 15.74], [-18.03, 4.25, 15.74], [-18.03, 2.83, 17.74], [-20.04, 1.42, 17.74], [-20.07, 0.11, 19.83], [-18.07, 4.35, 19.76], [-18.04, 3.08, 21.84], [-20.02, 1.63, 21.84], [-0.17, 0.28, 23.88], [-18.0, 4.49, 24.0], [-11.05, 5.63, 42.71], [-13.56, 4.14, 42.7], [-16.05, -0.02, 42.7], [-8.54, 4.15, 42.68], [-12.86, 0.18, 42.86], [-15.36, 3.94, 42.96], [-7.84, 0.13, 42.9], [-10.29, 3.96, 42.92], [-5.94, 2.98, 41.41], [-8.43, 1.15, 41.39], [-10.94, 2.99, 41.41], [-13.44, 1.14, 41.38], [-7.88, 3.03, 41.34], [-10.36, 1.14, 41.36], [-12.88, 2.95, 41.36], [-15.32, 1.14, 41.37], [-10.95, 0.17, 39.76], [-13.45, 3.97, 39.76], [-15.95, 0.17, 39.75], [-8.44, 3.97, 39.75], [-12.9, 0.21, 39.78], [-15.38, 3.97, 39.79], [-7.87, 0.13, 39.78], [-10.33, 3.97, 39.79], [-5.94, 3.01, 38.21], [-8.44, 1.13, 38.21], [-10.94, 3.02, 38.21], [-13.44, 1.13, 38.21], [-7.89, 3.03, 38.21], [-10.37, 1.15, 38.21], [-12.88, 2.96, 38.21], [-15.33, 1.16, 38.21], [-10.95, 0.17, 36.63], [-13.45, 3.96, 36.63], [-15.95, 0.18, 36.63], [-8.43, 3.96, 36.63], [-12.9, 0.2, 36.63], [-15.38, 3.98, 36.63], [-7.87, 0.12, 36.63], [-10.32, 3.99, 36.63], [-5.94, 3.01, 35.06], [-8.44, 1.13, 35.06], [-10.94, 3.02, 35.06], [-13.44, 1.13, 35.06], [-7.89, 3.03, 35.06], [-10.37, 1.15, 35.06], [-12.88, 2.96, 35.06], [-15.33, 1.16, 35.06], [-10.95, 0.17, 33.48], [-13.45, 3.96, 33.49], [-15.95, 0.18, 33.48], [-8.43, 3.96, 33.49], [-12.9, 0.2, 33.49], [-15.38, 3.98, 33.48], [-7.87, 0.12, 33.49], [-10.32, 3.99, 33.48], [-5.94, 3.01, 31.91], [-8.44, 1.13, 31.91], [-10.94, 3.02, 31.91], [-13.44, 1.13, 31.91], [-7.89, 3.03, 31.91], [-10.37, 1.15, 31.91], [-12.88, 2.96, 31.91], [-15.33, 1.16, 31.91], [-10.94, 0.15, 30.32], [-13.46, 3.98, 30.41], [-15.95, 0.2, 30.33], [-8.44, 3.94, 30.35], [-12.89, 0.18, 30.4], [-15.4, 4.0, 30.33], [-7.87, 0.1, 30.35], [-10.32, 3.96, 30.32], [-5.98, 2.94, 28.75], [-8.43, 1.07, 28.74], [-10.93, 2.94, 28.77], [-13.46, 1.14, 28.89], [-7.92, 2.96, 28.84], [-10.37, 1.07, 28.67], [-12.86, 2.92, 28.93], [-15.35, 1.2, 28.75], [-11.02, 0.02, 27.13], [-13.44, 3.97, 27.45], [-15.85, 0.25, 27.12], [-8.47, 3.8, 27.21], [-12.94, 0.12, 27.44], [-15.37, 4.04, 27.18], [-7.89, -0.04, 27.23], [-10.38, 3.84, 27.12], [-6.0, 2.83, 25.59], [-8.25, 0.95, 25.56], [-11.15, 2.88, 25.56], [-13.23, 1.11, 25.91], [-7.85, 2.7, 25.92], [-11.36, 0.87, 25.33], [-13.03, 2.92, 25.96], [-15.16, 1.12, 25.48], [-1.03, 5.63, 42.71], [-3.54, 4.14, 42.7], [-6.03, -0.02, 42.7], [-18.55, 4.15, 42.68], [-2.84, 0.18, 42.86], [-5.35, 3.94, 42.96], [-17.86, 0.13, 42.9], [-0.27, 3.96, 42.92], [-15.96, 2.98, 41.41], [-18.45, 1.15, 41.39], [-0.92, 2.99, 41.41], [-3.42, 1.14, 41.38], [-17.9, 3.03, 41.34], [-0.34, 1.14, 41.36], [-2.86, 2.95, 41.36], [-5.31, 1.14, 41.37], [-0.94, 0.17, 39.76], [-3.43, 3.97, 39.76], [-5.93, 0.17, 39.75], [-18.46, 3.97, 39.75], [-2.89, 0.21, 39.78], [-5.37, 3.97, 39.79], [-17.89, 0.13, 39.78], [-0.31, 3.97, 39.79], [-15.96, 3.01, 38.21], [-18.46, 1.13, 38.21], [-0.92, 3.02, 38.21], [-3.43, 1.13, 38.21], [-17.91, 3.03, 38.21], [-0.35, 1.15, 38.21], [-2.86, 2.96, 38.21], [-5.31, 1.16, 38.21], [-0.93, 0.17, 36.63], [-3.43, 3.96, 36.63], [-5.93, 0.18, 36.63], [-18.45, 3.96, 36.63], [-2.88, 0.2, 36.63], [-5.36, 3.98, 36.63], [-17.89, 0.12, 36.63], [-0.31, 3.99, 36.63], [-15.96, 3.01, 35.06], [-18.46, 1.13, 35.06], [-0.92, 3.02, 35.06], [-3.43, 1.13, 35.06], [-17.91, 3.03, 35.06], [-0.35, 1.15, 35.06], [-2.86, 2.96, 35.06], [-5.31, 1.16, 35.06], [-0.93, 0.17, 33.48], [-3.43, 3.96, 33.49], [-5.93, 0.18, 33.48], [-18.45, 3.96, 33.49], [-2.88, 0.2, 33.49], [-5.36, 3.98, 33.48], [-17.89, 0.12, 33.49], [-0.31, 3.99, 33.48], [-15.96, 3.01, 31.91], [-18.46, 1.13, 31.91], [-0.92, 3.02, 31.91], [-3.43, 1.13, 31.91], [-17.91, 3.03, 31.91], [-0.35, 1.15, 31.91], [-2.86, 2.96, 31.91], [-5.31, 1.16, 31.91], [-0.92, 0.19, 30.31], [-3.43, 3.96, 30.36], [-5.93, 0.16, 30.32], [-18.45, 3.99, 30.32], [-2.87, 0.18, 30.37], [-5.36, 3.95, 30.31], [-17.89, 0.16, 30.31], [-0.29, 4.0, 30.31], [-15.97, 3.05, 28.73], [-18.43, 1.21, 28.76], [-0.9, 3.06, 28.71], [-3.4, 1.11, 28.84], [-17.91, 3.12, 28.7], [-0.32, 1.18, 28.71], [-2.83, 2.92, 28.86], [-5.3, 1.08, 28.69], [-0.87, 0.21, 27.11], [-3.44, 3.88, 27.27], [-5.95, 0.03, 27.13], [-18.37, 4.12, 27.1], [-2.8, 0.06, 27.33], [-5.36, 3.86, 27.15], [-17.81, 0.3, 27.11], [-0.23, 4.04, 27.08], [-15.08, 3.11, 25.47], [-18.39, 1.52, 25.75], [-1.08, 3.1, 25.54], [-3.45, 1.14, 26.02], [-17.7, 3.28, 25.5], [-0.22, 1.28, 25.47], [-2.84, 2.75, 25.94], [-5.18, 0.94, 25.45]], "largest_force_eV_per_A": 0.048}, "run_times": ["structure search with the learned potential PET-MAD and D3 (282 atoms): 1,133 s on 16 vCPUs (Intel Xeon).", "r²SCAN+rVV10 potentials and edges of a bulk crystal in our DFT code, 2 runs (2 to 8 atoms): 4 to 8 s each on 16 vCPUs (AMD EPYC, Intel Xeon).", "HSE06 band edges of a bulk crystal in our DFT code, 2 runs (2 to 8 atoms): 6 to 14 s each on 16 vCPUs (AMD EPYC, Intel Xeon).", "r²SCAN+rVV10 relaxation of a slab in our DFT code, 3 runs (90 to 282 atoms): 55 to 2,636 s each on 16 vCPUs (AMD EPYC).", "r²SCAN+rVV10 single point of a slab in our DFT code, 3 runs (90 to 282 atoms): 55 to 516 s each on 16 vCPUs (AMD EPYC)."]}